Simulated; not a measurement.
{"formula": "Ba2SrGe12O27", "space_group": "C2", "property": "effective masses", "method": {"name": "r²SCAN without spin–orbit coupling or phonons, as the bare bands' conductivity masses, averaged over each edge's carriers at 300 K", "program": "The DFT code and BoltzTraP2 26.3.1", "known_error": "We have no test on bands as narrow as its holes', whose masses depend strongly on the functional, and whose real carriers often hop as small polarons, while in our tests the electrons' masses of 12 semiconductors were 8% off HSE06's."}, "notes": ["A carrier's mass is the harmonic mean over directions.", "The distance to the next band is the least at one k-point, among the states within 0.1 eV of the edge.", "Values are capped at 50 mₑ. A heavier mass is only rough, and the interpolation's noise can make it far too light.", "The remaining notes are on the crystal's structure and ground state.", "The gap in r²SCAN is typically 20 to 30% too narrow, by our tests."], "values": {"electron_mass_mₑ": 0.39, "electron_masses_by_direction_mₑ": {"at 4° from c": 0.38, "across that direction": 0.4}, "electron_density_of_states_mass_mₑ": 0.39, "effective_density_of_conduction_states_at_300_K_per_cm3": 6e+18, "conduction_bottom_at": "Γ", "distance_to_the_next_conduction_band_eV": 1.61, "hole_mass_mₑ": 5.4, "hole_masses_by_direction_mₑ": {"along c": 1.9, "along b": "over 50", "along a": "over 50"}, "hole_density_of_states_mass_mₑ": 15, "effective_density_of_valence_states_at_300_K_per_cm3": 1.4e+21, "valence_top_at": "Γ", "distance_to_the_next_valence_band_eV": 0.0}, "structure": {"cell": {"a": 20.029, "b": 11.56, "c": 4.76, "beta": 90.48}, "sites": [["Ba", "4c", 0.1659, 0.0004, 0.0027], ["Sr", "2a", 0, 0.4938, 0], ["Ge", "2a", 0, 0.1676, 0], ["Ge", "2b", 0, 0.986, 0.5], ["Ge", "4c", 0.074, 0.7499, 0.4021], ["Ge", "4c", 0.0887, 0.2578, 0.5], ["Ge", "4c", 0.1653, 0.6641, 0.8969], ["Ge", "4c", 0.1682, 0.4842, 0.405], ["Ge", "4c", 0.2445, 0.259, 0.5908], ["O", "2b", 0, 0.6782, 0.5], ["O", "4c", 0.0314, 0.2904, 0.7659], ["O", "4c", 0.0446, 0.0599, 0.763], ["O", "4c", 0.0544, 0.8947, 0.3034], ["O", "4c", 0.0759, 0.1541, 0.2363], ["O", "4c", 0.0885, 0.6576, 0.1189], ["O", "4c", 0.1048, 0.3854, 0.2992], ["O", "4c", 0.1241, 0.5515, 0.6735], ["O", "4c", 0.1307, 0.7824, 0.6711], ["O", "4c", 0.1624, 0.2186, 0.6914], ["O", "4c", 0.2006, 0.78, 0.1278], ["O", "4c", 0.2061, 0.5538, 0.1249], ["O", "4c", 0.2414, 0.4069, 0.4985], ["O", "4c", 0.2429, 0.6584, 0.6763]], "relaxed_in": "r²SCAN", "starting_structure": "a guess, made by putting other elements into another crystal's structure, and relaxing or resizing it with learned potentials"}, "ground_state": {"method": "r²SCAN", "program": "dft", "energy_above_hull_meV_per_atom": 1, "magnetic_order": "none"}, "notes_on_the_results": {"notes": ["Holes, whose edge lies at Γ: 1.89 mₑ along c, 62 along b and 79 along a, with a harmonic mean of 5.38. Their density-of-states mass, with all bands and valleys, is 14.9 mₑ. At the edge's own wavevector, the next band lies 0.04 eV lower. Among the states within 0.1 eV of the edge, that vertical distance falls to zero."]}, "run_times": {"this_property": ["r²SCAN single point with band energies, 6 runs (42 atoms, 16 k-points): from 12 s (bands at 5 k-points) to 4.2 min (bands at 320 k-points) on 16 vCPUs (AMD EPYC), summing to 14 min.", "r²SCAN single point with band energies (42 atoms, 16 k-points, bands at 1 k-point): 32 s on 4 vCPUs (AMD EPYC).", "BoltzTraP2, band interpolation and Boltzmann transport (42 atoms, 14 bands, 483 irreducible k-points): 21 s on 4 vCPUs (AMD EPYC).", "Together these used 3.8 vCPU-hours."]}}